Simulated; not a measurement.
{"formula": "NaAtO3", "space_group": "Pnma", "property": "relaxed structure and formation energy", "method": {"name": "r²SCAN", "program": "our DFT code", "known_error": "On oxides and halides in our tests, it missed measured formation enthalpies by 0.07 eV per atom and volumes by 1% on average."}, "notes": ["A learned potential took the relaxation's first steps, and DFT finished it. No distortion of lower symmetry was looked for, except any that an order of spins or orbitals brings, so the crystal may be unstable against one.", "The values with spin–orbit coupling rest on a further run, with no atom moved. All the others leave it out. In our tests on six compounds, our DFT code and VASP differed by 0.01 eV per atom on average in the coupling's effect on the formation energy.", "The hull is built from a list of measured and predicted phases of these elements, in the same method. Most of those were relaxed by a learned potential and then loosely by DFT, which in a few left the potential's cell as it was.", "A label such as O1 counts that element's sites, in the structure's order.", "The formation energy is relative to bcc Na, solid At₂ (a calculated form, as the solid has never been made) and O₂ molecules.", "Nearly all the compounds of At from which the hull is built are copies of like elements' compounds, so a missing competing phase is likelier than usual.", "Spin–orbit coupling, left out unless a result names it, is strong in At. In our r²SCAN tests it raised four astatides' formation energies by 0.2 eV per At atom, lowered KAtF₄'s by as much, and narrowed the astatides' gaps by up to 0.9 eV.", "Astatine has no stable isotope, so this crystal is radioactive.", "The gap in r²SCAN is typically 20 to 30% too narrow, by our tests.", "With spin–orbit coupling a gap in r²SCAN is usually too narrow, so it needn't be nearer the real one than the gap without."], "structure": {"cell": {"a": 6.336, "b": 7.615, "c": 5.858}, "sites": [["Na", "4a", 0, 0, 0], ["At", "4c", 0.0218, 0.25, 0.4992], ["O", "4c", 0.4011, 0.25, 0.6996], ["O", "8d", 0.1577, 0.5699, 0.6411]], "relaxed_in": "r²SCAN", "before_relaxation": {"source": "a guess, made by putting other elements into another crystal's structure, with its cell estimated from like compounds, by learned potentials and a fit to DFT's volumes", "space_group": "Pnma", "cell": {"a": 6.235, "b": 7.893, "c": 5.712}, "sites": [["Na", "4a", 0, 0, 0], ["At", "4c", 0.0216, 0.25, 0.4903], ["O", "4c", 0.4043, 0.25, 0.6916], ["O", "8d", 0.1628, 0.574, 0.6482]]}}, "values": {"formation_energy_eV_per_atom": -0.925, "energy_above_hull_meV_per_atom": 0, "band_gap_eV": 3.85, "gap_is_direct": true, "least_direct_gap_eV": 3.85, "density_g_per_cm3": 6.6, "volume_Å3_per_atom": 14.13, "magnetic_order": "none", "formation_energy_with_spin_orbit_eV_per_atom": -0.823, "band_gap_with_spin_orbit_eV": 3.25, "least_direct_gap_with_spin_orbit_eV": 3.25, "dimensions_of_bonding": 3, "is_polar": false, "nearest_neighbours_Å": {"At–O": 1.92, "Na–O": 2.32}, "neighbours": {"Na": "6 O (2 at 2.32, 2 at 2.38 and 2 at 2.39 Å) [NaO₆ octahedron, angles 76 to 104°]", "At": "3 O (1 at 1.92 and 2 at 1.96 Å)", "O1": "1 At at 1.92 Å and 2 Na at 2.32 Å", "O2": "1 At at 1.96 Å and 2 Na at 2.38 and 2.39 Å"}, "shortest_distances_of_other_pairs_Å": {"Na–Na": 3.81}, "lowest_mixture_of_other_formulas": [{"formula": "NaAt3O8", "space_group": "P-4", "share_of_atoms": 0.6, "formation_energy_eV_per_atom": -0.61, "structure_is_by_analogy": true}, {"formula": "Na3AtO4", "space_group": "Pmn2_1", "share_of_atoms": 0.4, "formation_energy_eV_per_atom": -1.27, "structure_is_by_analogy": true}], "energy_above_that_mixture_meV_per_atom": -51}, "notes_on_the_results": {"notes": ["Through its 6 O, Na shares corners with 6 Na (Na–O–Na 110 to 130°) and 6 At. Through its 3 O, At shares corners with 6 Na.", "Another structure of this formula, one built by analogy with a form of KIO₃, in space group R3c, lies 4 meV per atom above the crystal, which counts as a tie, and its volume is about 6% larger.", "The relaxed crystal is itself among the listed phases, one built by analogy with a form of NaIO₃.", "No moments survive from a start with parallel spins.", "The band gap is direct, at Γ. The conduction bands are as low at a point near k = (0, 0.44, 0.25), to within 0.01 eV. Here k is in the reciprocal axes of the conventional cell."]}, "run_times": {"relaxation_and_ground_state": ["The learned potential PET-MAD, first guess at the structure, which DFT may not use (20 atoms): 15 s on 4 vCPUs (AMD EPYC).", "Our DFT code, r²SCAN single point, 3 runs (20 atoms): from 8 s (24 k-points) to 56 s (36 k-points, spin-polarised) on 4 vCPUs, summing to 84 s.", "Our DFT code, r²SCAN relaxation (20 atoms, 36 k-points, 10 steps): 39 s on 16 vCPUs (Intel Xeon).", "Our DFT code, r²SCAN single point with band energies (20 atoms, 36 k-points, bands at 72 k-points): 22 s on 16 vCPUs (Intel Xeon).", "Our DFT code, r²SCAN single point with band energies, 2 runs (20 atoms, 36 k-points): 12 s (bands at 11 k-points) and 30 s (bands at 10 k-points) on 4 vCPUs.", "Our DFT code, r²SCAN+SOC single point with band energies, 2 runs (20 atoms, 24 k-points): 67 s (bands at 12 k-points) and 15 min (with a search for the band edges over many further k-points) on 16 vCPUs (Intel Xeon).", "Together these used 4.6 vCPU-hours."]}}